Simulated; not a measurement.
{"subject": "Diffusion of the Si interstitial along the coincidence interface of Si-terminated NiSi2(111) with Ti-terminated TiN(111)", "series": ["Interstitials diffusing along the coincidence interface of Si-terminated NiSi2(111) with Ti-terminated TiN(111), in which the moving element changes", "Diffusion of the Si interstitial along interfaces of NiSi2 (fluorite), in which the liner or cap changes"], "method": "Plane-wave PAW r²SCAN, at a cutoff of 510 eV, with no spin–orbit coupling, zero-point energy, tunnelling or entropy. The periodic cell has 189 sites and one defect, 10.1 Å from its images. Its size is fixed, as are the atoms at its second interface, 16.0 Å away through the NiSi2 and 9.5 Å on the other side. The perfect crystal's cell has 96 sites, and meshes that are about as dense. A learned potential proposed the defect's forms and the hops between them, some of several atoms at once, from 4.5 Å into the NiSi2, where heights are negative, to 1.0 Å beyond the interface. An optimiser of ours then relaxed on r²SCAN's forces the forms that might be lowest, and the forms and saddles of the lowest routes, aiming at 0.03 eV/Å, on 4 k-points and with a Gaussian smearing of 0.25 eV. Those runs had no spin. Hops in which atoms pass from site to site in a ring round the cell, or that take an antisite about half its width from the rest of the defect, were left out. Each relaxed hop was traced from end to end, in steps that move no atom by more than about 1 Å, so a short one may have no points but its ends and its top. No frequencies were calculated. Each energy is a single point on 27 k-points, with a search for lower electronic states, extrapolated from a smearing of 0.15 eV. There the program solves a few k-points and interpolates to the rest, and the search's trials take a coarser mesh. The other methods are such single points on r²SCAN's deciding structures, on 27 k-points, scaled to their own volume of NiSi2: PBEsol (480 eV, lengths × 1.0007) and RPBE (480 eV, lengths × 1.0174). Lengths, charges and moments are r²SCAN's. A route is a chain of hops that carries the defect on without end, at least partly along the named direction, and its migration barrier is its highest point over that defect's lowest form. Forms with Si on the other element's site, beside an extra atom of that, were sought too, and a barrier counts from one if it's lowest. Hops to them weren't sought systematically, though any that turned up count, and that atom wasn't followed away. The clean interface has the crystal's composition, and a strongly bound defect may mean that a real one doesn't. Each migration barrier counts from the lowest state in its own cell, so where the interface binds the mover it can have a higher one than the crystal and still carry more.", "known_errors": "In random cases without a gap, a second search, twice as hard and on another potential, changed the easiest direction's value by 0.03 eV on average (2% of the mean value), and by over 0.1 eV in 4 of 32, and the other direction's by 0.02 eV on average (1% of the mean value), and by over 0.1 eV in 3 of 32. In tests, mostly of metals' grain boundaries, a new search in a cell of about twice the area changed the easiest direction's value by 0.15 eV on average (8% of the mean value), and by over 0.1 eV in 7 of 12, and the other direction's by 0.13 eV on average (6% of the mean value), and by over 0.1 eV in 3 of 11. One ordered boundary or interface at 0 K isn't a real one, which is more disordered and has many routes. ", "lab_check": "This sort missed its lab check, of activation energies along wires' interfaces. Differences between liners or caps were off by 0.39 eV, or 128% of their measured size. Real liners and caps are often amorphous, and ours are crystals.", "clean_interface": {"method": "r²SCAN", "surface_cells_of_wire_and_partner": [7, 12], "angle_between_their_shortest_lattice_vectors_deg": 10.9, "wire_strain_percent": 0, "partner_principal_strains_percent": [-2.8, -2.8], "wire_thickness_A": 16.0, "partner_thickness_A": 9.5, "wire_atoms_in_a_full_layer": 21, "wire_atoms_added_at_the_interface": 0, "wires_outer_layers": [{"atoms": 21, "spacing_from_the_partners_first_layer_A": 2.79}], "pairs_across_the_interface": {"Ni-N": {"shortest_A": 3.99}, "Ni-Ti": {"shortest_A": 2.99, "within_3.41_A": {"pairs_per_nm2": 13.7, "mean_A": 3.09}}, "Si-N": {"shortest_A": 3.36}, "Si-Ti": {"shortest_A": 2.43, "within_3.25_A": {"pairs_per_nm2": 27.3, "mean_A": 2.75}}}, "a_layer_of_the_wire": "It has 3 planes, over which its values are means. The outermost plane is 2.09 Å from the partner's first layer.", "work_of_separation_J_m2": 3.46, "work_of_adhesion_against_a_perfect_face_J_m2": 3.46, "work_of_parting_one_layer_within_the_wire_J_m2": 2.17, "found_by": "learned potentials' searches over translations and the number of the wire's formula units, with the lowest forms relaxed in r²SCAN. The orientation and termination were chosen, and the interface was kept sharp."}, "doubts": ["Some of these results are doubtful; see the notes after them."], "in_the_perfect_crystal": [{"defect": "the Si interstitial", "searched": {"PET-MAD": {"starts": 88, "forms": 2, "paths": 111}, "r²SCAN": {"forms": 4, "paths": 1, "further_tops_looked_at": 5}}, "forms": [{"form": "A", "antisites": ["Si on Ni"], "atoms_between_sites": ["Ni"], "Si_atom_farthest_off_a_site": {"neighbours_A": {"Si": [2.44, 2.44, 2.44, 2.44, 2.44, 2.44, 2.44, 2.44]}, "next_atom_beyond_those_A": 3.85, "Voronoi_volume_A3": 12.6, "from_the_nearest_Si_site_A": 2.33, "Bader_charge_e": 0.23}, "host_atoms_well_off_their_sites": 2, "over_the_lowest_form_eV": {"r²SCAN": 0.0}}, {"form": "B", "antisites": ["Si on Ni"], "atoms_between_sites": ["Ni"], "Si_atom_farthest_off_a_site": {"neighbours_A": {"Si": [2.41, 2.41, 2.41, 2.41, 2.44, 2.44, 2.45, 2.45]}, "next_atom_beyond_those_A": 3.2, "Voronoi_volume_A3": 12.3, "from_the_nearest_Si_site_A": 2.24, "Bader_charge_e": 0.25}, "host_atoms_well_off_their_sites": 2, "over_the_lowest_form_eV": {"r²SCAN": 0.02}}, {"form": "C", "antisites": ["Si on Ni"], "atoms_between_sites": ["Ni"], "Si_atom_farthest_off_a_site": {"neighbours_A": {"Ni": [2.08], "Si": [2.34, 2.34, 2.34, 2.34]}, "next_atom_beyond_those_A": 2.89, "Voronoi_volume_A3": 13.5, "from_the_nearest_Si_site_A": 2.09, "Bader_charge_e": 0.89}, "host_atoms_well_off_their_sites": 2, "over_the_lowest_form_eV": {"r²SCAN": 0.29}}, {"form": "D", "atoms_between_sites": ["Si"], "Si_atom_farthest_off_a_site": {"neighbours_A": {"Si": [2.24, 2.41, 2.42, 2.42, 2.58, 2.58, 2.59, 2.7], "Ni": [2.46, 2.46, 2.46]}, "next_atom_beyond_those_A": 3.11, "Voronoi_volume_A3": 11.0, "from_the_nearest_Si_site_A": 1.86, "Bader_charge_e": 0.27}, "host_atoms_well_off_their_sites": 1, "over_the_lowest_form_eV": {"r²SCAN": 0.61}}], "main_hops": [{"hop": 1, "between_forms": ["D", "D"], "atoms_that_move_A": [["Si", 2.73], ["Si", 2.58]], "Si_at_the_top": {"neighbours_A": {"Si": [2.21, 2.32, 2.32, 2.48], "Ni": [2.27, 2.43, 2.43]}, "next_atom_beyond_those_A": 2.85, "Voronoi_volume_A3": 12.5}, "top_over_its_two_ends_eV": {"r²SCAN": [0.53, 0.53]}, "top_over_the_lowest_form_eV": {"r²SCAN": 1.13}}], "lowest_route_in_any_direction": {"hops_in_a_repeat": 1, "repeat_A": 3.8, "highest_hop": 1, "migration_barrier_eV": {"r²SCAN": 1.13, "PBEsol": 0.95, "RPBE": 0.88}}}], "at_the_interface": [{"defect": "the Si interstitial", "searched": {"PET-MAD": {"starts": 246, "forms": 27, "paths": 667}, "r²SCAN": {"forms": 15, "paths": 4, "further_tops_looked_at": 17}}, "forms": [{"form": "A", "atoms_between_sites": ["Si", "Si"], "Si_atom_farthest_off_a_site": {"height_A": -0.71, "neighbours_A": {"Ni": [2.22, 2.44], "Si": [2.32, 2.35, 2.68, 2.72], "Ti": [2.44, 2.45, 2.82]}, "next_atom_beyond_those_A": 2.93, "Voronoi_volume_A3": 12.5, "from_the_nearest_Si_site_A": 1.64, "Bader_charge_e": -0.33}, "host_atoms_well_off_their_sites": 2, "over_the_lowest_form_eV": {"r²SCAN": 0.0}}, {"form": "B", "antisites": ["Si on Ni"], "atoms_between_sites": ["Ni", "Si"], "Si_atom_farthest_off_a_site": {"height_A": -1.0, "neighbours_A": {"Ni": [2.34], "Si": [2.39, 2.4, 2.55, 2.67], "Ti": [2.58, 2.65]}, "next_atom_beyond_those_A": 3.22, "Voronoi_volume_A3": 14.9, "from_the_nearest_Si_site_A": 2.17, "Bader_charge_e": -0.3}, "host_atoms_well_off_their_sites": 3, "over_the_lowest_form_eV": {"r²SCAN": 0.27}}, {"form": "C", "antisites": ["Si on Ni"], "atoms_between_sites": ["Ni"], "Si_atom_farthest_off_a_site": {"height_A": -1.07, "neighbours_A": {"Ni": [2.35], "Si": [2.37, 2.45, 2.45, 2.68, 2.84], "Ti": [2.6, 2.63]}, "next_atom_beyond_those_A": 3.1, "Voronoi_volume_A3": 14.2, "from_the_nearest_Si_site_A": 2.19, "Bader_charge_e": -0.3}, "host_atoms_well_off_their_sites": 2, "over_the_lowest_form_eV": {"r²SCAN": 0.3}}, {"form": "D", "atoms_between_sites": ["Si", "Si", "Si"], "Si_atom_farthest_off_a_site": {"height_A": -2.86, "neighbours_A": {"Ni": [2.22, 2.34, 2.4, 2.44], "Si": [2.29, 2.52, 2.62, 2.68]}, "next_atom_beyond_those_A": 2.85, "Voronoi_volume_A3": 13.7, "from_the_nearest_Si_site_A": 1.96, "Bader_charge_e": 0.35}, "host_atoms_well_off_their_sites": 3, "over_the_lowest_form_eV": {"r²SCAN": 0.3}}, {"form": "E", "atoms_between_sites": ["Si"], "Si_atom_farthest_off_a_site": {"height_A": -2.92, "neighbours_A": {"Ni": [2.18, 2.42, 2.42, 2.49], "Si": [2.23, 2.5, 2.56, 2.56]}, "next_atom_beyond_those_A": 3.15, "Voronoi_volume_A3": 13.8, "from_the_nearest_Si_site_A": 1.96, "Bader_charge_e": -0.03}, "host_atoms_well_off_their_sites": 1, "over_the_lowest_form_eV": {"r²SCAN": 0.31}}, {"form": "F", "atoms_between_sites": ["Ni", "Si", "Si"], "Si_atom_farthest_off_a_site": {"height_A": -0.95, "neighbours_A": {"Ni": [2.31], "Si": [2.35, 2.41, 2.52, 2.66], "Ti": [2.54, 2.65]}, "next_atom_beyond_those_A": 3.01, "Voronoi_volume_A3": 14.7, "from_the_nearest_Si_site_A": 1.43, "Bader_charge_e": -0.27}, "host_atoms_well_off_their_sites": 3, "over_the_lowest_form_eV": {"r²SCAN": 0.52}}, {"form": "G", "atoms_between_sites": ["Ni", "Si", "Si", "Si", "Si"], "Si_atom_farthest_off_a_site": {"height_A": -1.09, "neighbours_A": {"Ni": [2.2, 2.44, 2.49], "Si": [2.37, 2.55, 2.62, 2.7], "Ti": [2.55, 2.77]}, "next_atom_beyond_those_A": 3.19, "Voronoi_volume_A3": 13.9, "from_the_nearest_Si_site_A": 1.58, "Bader_charge_e": -0.14}, "host_atoms_well_off_their_sites": 4, "over_the_lowest_form_eV": {"r²SCAN": 0.59}}, {"form": "H", "atoms_between_sites": ["Ni", "Si", "Si", "Si"], "Si_atom_farthest_off_a_site": {"height_A": -0.95, "neighbours_A": {"Ni": [2.23], "Si": [2.43, 2.45, 2.46, 2.55], "Ti": [2.48, 2.76, 2.89]}, "next_atom_beyond_those_A": 3.09, "Voronoi_volume_A3": 14.4, "from_the_nearest_Si_site_A": 1.65, "Bader_charge_e": -0.21}, "host_atoms_well_off_their_sites": 3, "over_the_lowest_form_eV": {"r²SCAN": 0.61}}, {"form": "I", "atoms_between_sites": ["Ni", "Si", "Si", "Si"], "Si_atom_farthest_off_a_site": {"height_A": -0.98, "neighbours_A": {"Ni": [2.34], "Si": [2.4, 2.45, 2.51, 2.52, 2.6], "Ti": [2.53, 2.65]}, "next_atom_beyond_those_A": 3.16, "Voronoi_volume_A3": 13.9, "from_the_nearest_Si_site_A": 2.08, "Bader_charge_e": -0.34}, "host_atoms_well_off_their_sites": 4, "over_the_lowest_form_eV": {"r²SCAN": 0.67}}], "main_hops": [{"hop": 1, "between_forms": ["H", "A"], "atoms_that_move_A": [["Ni", 1.27], ["Si", 1.19]], "Ni_at_the_top": {"height_A": -2.18, "neighbours_A": {"Si": [2.21, 2.26, 2.27, 2.27, 2.31]}, "next_atom_beyond_those_A": 3.08, "Voronoi_volume_A3": 14.6, "Bader_charge_e": -0.64}, "top_over_its_two_ends_eV": {"r²SCAN": [0.19, 0.81]}, "top_over_the_lowest_form_eV": {"r²SCAN": 0.81}}, {"hop": 2, "between_forms": ["H", "C"], "atoms_that_move_A": [["Ni", 1.8], ["Si", 0.98]], "Ni_at_the_top": {"height_A": -2.68, "neighbours_A": {"Si": [2.2, 2.28, 2.3, 2.49, 2.51, 2.74], "Ni": [2.53, 2.55]}, "next_atom_beyond_those_A": 3.13, "Voronoi_volume_A3": 13.6, "Bader_charge_e": -0.41}, "top_over_its_two_ends_eV": {"r²SCAN": [0.24, 0.56]}, "top_over_the_lowest_form_eV": {"r²SCAN": 0.86}}, {"hop": 3, "between_forms": ["A", "C"], "atoms_that_move_A": [["Ni", 1.76], ["Si", 1.22]], "Ni_at_the_top": {"height_A": -2.4, "neighbours_A": {"Si": [2.15, 2.19, 2.28, 2.3, 2.32, 2.57]}, "next_atom_beyond_those_A": 3.17, "Voronoi_volume_A3": 14.0, "Bader_charge_e": -0.82}, "top_over_its_two_ends_eV": {"r²SCAN": [0.93, 0.63]}, "top_over_the_lowest_form_eV": {"r²SCAN": 0.93}}, {"hop": 4, "between_forms": ["A", "A"], "atoms_that_move_A": [["Si", 2.7], ["Si", 2.65], ["Si", 0.84]], "Si_at_the_top": {"height_A": -0.84, "neighbours_A": {"Ni": [2.12, 2.6], "Si": [2.28, 2.46, 2.59], "Ti": [2.3, 2.66]}, "next_atom_beyond_those_A": 3.05, "Voronoi_volume_A3": 13.6, "Bader_charge_e": -0.17}, "top_over_its_two_ends_eV": {"r²SCAN": [1.76, 1.76]}, "top_over_the_lowest_form_eV": {"r²SCAN": 1.76}}], "lowest_route_along_[-101]": {"hops_in_a_repeat": 4, "repeat_A": {"[-101]": 9.52, "[1-21]": 3.3}, "highest_hop": 4, "migration_barrier_eV": {"r²SCAN": 1.76, "PBEsol": 1.71, "RPBE": 1.49}}, "lowest_route_along_[1-21]": {"hops_in_a_repeat": 4, "repeat_A": {"[-101]": 9.52, "[1-21]": 3.3}, "highest_hop": 4, "migration_barrier_eV": {"r²SCAN": 1.76, "PBEsol": 1.71, "RPBE": 1.49}}}], "result": {"in the perfect crystal": {"migration_barrier_eV": {"r²SCAN": 1.13, "PBEsol": 0.95, "RPBE": 0.88}}, "along [-101]": {"migration_barrier_eV": {"r²SCAN": 1.76, "PBEsol": 1.71, "RPBE": 1.49}}, "along [1-21]": {"migration_barrier_eV": {"r²SCAN": 1.76, "PBEsol": 1.71, "RPBE": 1.49}}, "segregation_energy_eV_negative_if_bound": {"r²SCAN": -3.27, "PBEsol": -3.06, "RPBE": -2.87}, "easiest_top_over_the_lowest_state_in_the_perfect_crystal_eV": {"r²SCAN": -1.52, "PBEsol": -1.35, "RPBE": -1.38}, "easiest_direction_less_the_perfect_crystal_eV": {"r²SCAN": 0.62, "PBEsol": 0.76, "RPBE": 0.6}, "agreement": "The methods agree on the sign. In r²SCAN, PBEsol and RPBE the migration barrier is higher along the interface. They span 0.16 eV, or 21% of the largest.", "with_the_segregation_energy_counted": {"about": "That difference plus the segregation energy is the change in the activation energy of the flux that this defect carries, while it's dilute and in equilibrium with the perfect crystal. A strongly bound one soon fills its sites, and then gains less. Another defect may carry more.", "easiest_direction_less_the_perfect_crystal_eV": {"r²SCAN": -2.65, "PBEsol": -2.3, "RPBE": -2.27}, "agreement": "The methods agree on the sign. In r²SCAN, PBEsol and RPBE that flux has a lower activation energy along the interface. They span 0.38 eV, or 14% of the largest."}, "log10_rates": {"about": "The common logarithm of (kT/h) exp(−E/kT), per second, with that migration barrier as E. The prefactor is assumed, and entropies and correlation are left out, so it may be off by a few powers of ten. It's for a defect that is already there.", "at_100_C": {"easiest direction": {"r²SCAN": -10.9, "PBEsol": -10.2, "RPBE": -7.2, "spread": 3.7}, "perfect crystal": {"r²SCAN": -2.4, "PBEsol": 0.1, "RPBE": 1.0, "spread": 3.4}}, "at_400_C": {"easiest direction": {"r²SCAN": -0.0, "PBEsol": 0.3, "RPBE": 2.0, "spread": 2.0}, "perfect crystal": {"r²SCAN": 4.7, "PBEsol": 6.0, "RPBE": 6.6, "spread": 1.9}}}}, "structures": {"of": "the Si interstitial, at the interface, relaxed in r²SCAN", "cell_A": [[9.52, 3.2978, 0.0], [-7.616, 6.5957, 0.0], [0.0, 0.0, 25.4852]], "interface_at_z_A": 12.74, "symbols": "Ni Ni Ni Ni Ni Ni Ni N N N N N N N N N N N N Ti Ti Ti Ti Ti Ti Ti Ti Ti Ti Ti Ti Si Si Si Si Si Si Si Si Si Si Si Si Si Si Ni Ni Ni Ni Ni Ni Ni Ni Ni Ni Ni Ni Ni Ni Ni Ni Ni Ni Ni Ni Ni Ni Ni Ni Ni Ni Ni Ni Ti Ti Ti Ti Ti Ti Ti Ti Ti Ti Ti Ti N N N N N N N N N N N N Ti Ti Ti Ti Ti Ti Ti Ti Ti Ti Ti Ti N N N N N N N N N N N N Ti Ti Ti Ti Ti Ti Ti Ti Ti Ti Ti Ti Si Si Si Si Si Si Si Si Si Si Si Si Si Si Si Si Si Si Si Si Si Si Si Si Si Si Si Si Si Si Si Si Si Si Si Si Si Si Si Si Si Si Si Si Si Si Si Si Si Si Si Si Si Si Si Si Si", "lowest_form_A": [[-0.62, 7.78, 24.16], [5.04, 4.51, 23.9], [3.16, 7.72, 24.16], [-0.69, 1.12, 23.9], [-2.49, 4.45, 23.9], [3.16, 1.16, 23.7], [1.22, 4.47, 24.16], [-0.64, 4.45, 20.0], [3.16, 1.16, 19.83], [2.24, 3.92, 19.96], [1.26, 6.66, 20.04], [-1.6, 7.17, 19.96], [5.09, 3.35, 19.92], [4.12, 6.12, 20.0], [7.91, 2.81, 20.0], [-2.55, 2.26, 19.97], [-3.52, 4.99, 19.92], [-6.39, 5.58, 19.96], [0.3, 1.74, 19.92], [-0.97, 2.77, 21.22], [-4.78, 6.15, 20.97], [1.93, 2.24, 20.97], [0.98, 4.98, 21.21], [-1.94, 5.49, 21.11], [4.71, 1.68, 20.97], [3.86, 4.47, 21.11], [-0.06, 7.73, 21.21], [6.62, 3.93, 21.22], [-3.79, 3.37, 21.22], [2.85, 7.26, 21.21], [-0.06, 0.11, 21.11], [1.29, 8.69, 23.22], [-2.55, 2.26, 23.27], [-4.46, 5.4, 23.24], [1.12, 2.34, 23.24], [-0.52, 5.67, 23.22], [5.2, 2.33, 23.24], [3.0, 5.61, 23.22], [6.96, 3.38, 24.75], [5.09, 6.66, 24.75], [-6.36, 6.67, 24.65], [-0.66, 3.34, 24.75], [-2.57, 6.65, 24.65], [3.17, 3.35, 24.65], [1.26, 6.66, 24.87], [1.32, 6.67, 1.69], [7.02, 3.41, 1.59], [5.16, 6.66, 1.58], [-6.29, 6.71, 1.54], [-0.6, 3.35, 1.58], [-2.53, 6.65, 1.53], [3.26, 3.35, 1.54], [3.3, 5.57, 4.64], [1.38, 8.9, 4.66], [-2.41, 2.32, 4.71], [-4.35, 5.57, 4.66], [1.41, 2.31, 4.64], [-0.55, 5.59, 4.64], [5.22, 2.26, 4.64], [5.26, 4.5, 7.64], [3.33, 7.79, 7.75], [-0.42, 1.18, 7.68], [-2.33, 4.56, 7.79], [3.36, 1.2, 7.71], [1.42, 4.54, 7.68], [-0.45, 7.79, 7.78], [7.2, 3.46, 10.69], [5.41, 6.73, 10.64], [-6.09, 6.55, 10.98], [-0.41, 3.33, 10.75], [-2.2, 6.79, 11.2], [3.45, 3.65, 10.76], [1.48, 6.72, 10.93], [-4.84, 6.16, 13.85], [-0.96, 2.84, 13.78], [-1.97, 5.57, 13.81], [4.73, 1.67, 13.87], [1.88, 2.24, 13.99], [0.91, 5.04, 13.94], [-0.04, 7.71, 13.7], [3.74, 4.39, 13.76], [2.76, 7.21, 13.77], [-0.02, 0.05, 13.91], [6.66, 3.88, 13.72], [-3.89, 3.36, 13.64], [-3.23, 6.62, 15.0], [0.59, 3.37, 15.06], [-0.39, 6.12, 15.01], [6.34, 2.25, 14.96], [3.49, 2.8, 15.03], [2.54, 5.57, 14.98], [1.52, 8.27, 15.0], [5.37, 5.0, 14.88], [-5.14, 4.44, 14.92], [1.54, 0.6, 15.09], [-1.31, 1.17, 14.96], [-2.28, 3.9, 14.92], [-3.54, 4.98, 16.17], [0.26, 1.72, 16.25], [-0.68, 4.45, 16.22], [-1.62, 7.2, 16.2], [3.16, 1.14, 16.24], [2.21, 3.93, 16.24], [1.23, 6.65, 16.23], [5.07, 3.37, 16.17], [4.11, 6.1, 16.15], [-6.38, 5.53, 16.21], [7.89, 2.8, 16.19], [-2.58, 2.26, 16.15], [-1.93, 5.54, 17.46], [1.87, 2.27, 17.47], [0.93, 5.01, 17.49], [-0.02, 7.74, 17.48], [4.76, 1.72, 17.46], [3.8, 4.48, 17.46], [2.83, 7.19, 17.47], [6.64, 3.92, 17.46], [-3.83, 3.35, 17.46], [-4.79, 6.08, 17.46], [-0.05, 0.04, 17.48], [-1.0, 2.81, 17.48], [-2.24, 3.9, 18.75], [1.55, 0.6, 18.7], [0.6, 3.38, 18.75], [-0.33, 6.11, 18.78], [-3.18, 6.64, 18.69], [3.48, 2.82, 18.69], [2.52, 5.57, 18.78], [6.36, 2.26, 18.74], [5.37, 5.01, 18.74], [-5.11, 4.43, 18.74], [1.56, 8.3, 18.78], [-1.3, 1.16, 18.75], [3.21, 7.76, 0.89], [-0.6, 1.16, 0.75], [-2.49, 4.47, 0.74], [3.21, 1.17, 0.64], [1.32, 4.48, 0.89], [-0.58, 7.77, 0.9], [5.11, 4.48, 0.74], [1.33, 8.9, 2.34], [-2.47, 2.28, 2.38], [-4.4, 5.57, 2.33], [1.34, 2.29, 2.32], [-0.6, 5.56, 2.33], [5.14, 2.25, 2.32], [3.25, 5.56, 2.34], [5.2, 6.68, 3.9], [-6.23, 6.7, 3.88], [-0.52, 3.39, 3.89], [-2.46, 6.67, 3.86], [3.31, 3.37, 3.87], [1.38, 6.69, 3.95], [7.09, 3.41, 3.9], [3.28, 7.78, 5.44], [-0.48, 1.2, 5.41], [-2.42, 4.52, 5.46], [3.31, 1.18, 5.43], [1.38, 4.5, 5.4], [-0.5, 7.78, 5.45], [5.21, 4.47, 5.38], [-2.35, 2.33, 7.0], [-4.27, 5.61, 7.01], [1.48, 2.3, 6.98], [-0.49, 5.64, 6.97], [5.25, 2.27, 6.99], [3.34, 5.58, 6.97], [1.45, 8.89, 6.99], [5.28, 6.71, 8.42], [-6.07, 6.71, 8.65], [-0.43, 3.38, 8.49], [-2.41, 6.79, 8.77], [3.37, 3.37, 8.53], [1.44, 6.74, 8.59], [7.14, 3.41, 8.44], [-0.43, 1.13, 9.92], [-2.23, 4.61, 10.13], [3.17, 1.45, 11.72], [1.48, 4.59, 9.91], [-0.44, 7.82, 10.15], [5.33, 4.57, 9.95], [3.4, 7.78, 10.1], [-2.39, 2.29, 11.64], [-4.03, 5.4, 11.67], [0.48, 1.62, 12.04], [-0.34, 5.47, 11.75], [5.35, 2.64, 11.67], [3.61, 5.8, 11.65], [1.38, 8.91, 11.65], [1.63, 3.67, 12.03]], "top_of_the_easiest_route_A": [[-0.62, 7.78, 24.16], [5.04, 4.51, 23.9], [3.16, 7.72, 24.16], [-0.69, 1.12, 23.9], [-2.49, 4.45, 23.9], [3.16, 1.16, 23.7], [1.22, 4.47, 24.16], [-0.64, 4.45, 20.0], [3.16, 1.16, 19.83], [2.24, 3.92, 19.96], [1.26, 6.66, 20.04], [-1.6, 7.17, 19.96], [5.09, 3.35, 19.92], [4.12, 6.12, 20.0], [7.91, 2.81, 20.0], [-2.55, 2.26, 19.97], [-3.52, 4.99, 19.92], [-6.39, 5.58, 19.96], [0.3, 1.74, 19.92], [-0.97, 2.77, 21.22], [-4.78, 6.15, 20.97], [1.93, 2.24, 20.97], [0.98, 4.98, 21.21], [-1.94, 5.49, 21.11], [4.71, 1.68, 20.97], [3.86, 4.47, 21.11], [-0.06, 7.73, 21.21], [6.62, 3.93, 21.22], [-3.79, 3.37, 21.22], [2.85, 7.26, 21.21], [-0.06, 0.11, 21.11], [1.29, 8.69, 23.22], [-2.55, 2.26, 23.27], [-4.46, 5.4, 23.24], [1.12, 2.34, 23.24], [-0.52, 5.67, 23.22], [5.2, 2.33, 23.24], [3.0, 5.61, 23.22], [6.96, 3.38, 24.75], [5.09, 6.66, 24.75], [-6.36, 6.67, 24.65], [-0.66, 3.34, 24.75], [-2.57, 6.65, 24.65], [3.17, 3.35, 24.65], [1.26, 6.66, 24.87], [1.25, 6.62, 1.68], [6.96, 3.35, 1.58], [5.1, 6.61, 1.58], [-6.36, 6.66, 1.52], [-0.68, 3.3, 1.57], [-2.6, 6.61, 1.53], [3.2, 3.3, 1.52], [3.18, 5.48, 4.62], [1.26, 8.78, 4.63], [-2.55, 2.18, 4.7], [-4.5, 5.48, 4.64], [1.27, 2.21, 4.6], [-0.68, 5.48, 4.61], [5.08, 2.16, 4.65], [5.01, 4.34, 7.69], [3.14, 7.63, 7.76], [-0.6, 1.01, 7.64], [-2.56, 4.41, 7.69], [3.14, 1.04, 7.72], [1.25, 4.38, 7.62], [-0.63, 7.63, 7.72], [6.97, 3.31, 10.62], [5.18, 6.55, 10.64], [-6.42, 6.26, 11.14], [-0.72, 3.05, 10.55], [-2.54, 6.65, 10.97], [3.14, 3.42, 10.97], [1.36, 6.45, 10.88], [-4.81, 6.15, 13.87], [-0.93, 2.83, 13.72], [-1.93, 5.55, 13.82], [4.72, 1.68, 13.87], [1.9, 2.35, 13.83], [0.95, 5.14, 13.96], [0.02, 7.79, 14.01], [3.79, 4.44, 13.83], [2.81, 7.26, 13.74], [0.01, 0.07, 13.85], [6.68, 3.86, 13.69], [-3.86, 3.35, 13.67], [-3.2, 6.63, 15.0], [0.61, 3.4, 15.02], [-0.37, 6.11, 15.1], [6.32, 2.27, 15.01], [3.5, 2.81, 15.01], [2.58, 5.6, 15.01], [1.61, 8.33, 15.06], [5.4, 5.0, 14.9], [-5.1, 4.45, 14.94], [1.56, 0.67, 15.01], [-1.28, 1.18, 14.95], [-2.25, 3.89, 14.92], [-3.51, 4.99, 16.17], [0.3, 1.74, 16.21], [-0.67, 4.46, 16.23], [-1.62, 7.2, 16.25], [3.15, 1.17, 16.2], [2.22, 3.93, 16.22], [1.28, 6.67, 16.28], [5.09, 3.38, 16.19], [4.13, 6.13, 16.17], [-6.36, 5.56, 16.22], [7.91, 2.83, 16.23], [-2.56, 2.26, 16.14], [-1.92, 5.54, 17.48], [1.88, 2.28, 17.46], [0.94, 5.02, 17.49], [-0.01, 7.76, 17.5], [4.75, 1.73, 17.46], [3.8, 4.49, 17.47], [2.85, 7.22, 17.49], [6.65, 3.93, 17.47], [-3.81, 3.36, 17.46], [-4.77, 6.1, 17.45], [-0.03, 0.07, 17.47], [-0.98, 2.81, 17.47], [-2.23, 3.91, 18.75], [1.56, 0.61, 18.69], [0.61, 3.39, 18.75], [-0.32, 6.11, 18.79], [-3.18, 6.64, 18.69], [3.48, 2.83, 18.69], [2.52, 5.57, 18.78], [6.36, 2.27, 18.75], [5.38, 5.01, 18.74], [-5.1, 4.43, 18.74], [1.57, 8.3, 18.79], [-1.29, 1.16, 18.75], [3.15, 7.72, 0.89], [-0.66, 1.12, 0.74], [-2.55, 4.43, 0.74], [3.16, 1.13, 0.63], [1.25, 4.43, 0.89], [-0.65, 7.72, 0.89], [5.06, 4.44, 0.74], [1.26, 8.84, 2.32], [-2.55, 2.22, 2.37], [-4.48, 5.52, 2.32], [1.27, 2.23, 2.29], [-0.68, 5.51, 2.32], [5.07, 2.2, 2.32], [3.18, 5.5, 2.32], [5.08, 6.59, 3.89], [-6.36, 6.61, 3.84], [-0.66, 3.28, 3.88], [-2.59, 6.58, 3.85], [3.19, 3.28, 3.85], [1.25, 6.58, 3.93], [6.96, 3.3, 3.9], [3.15, 7.67, 5.43], [-0.61, 1.08, 5.38], [-2.58, 4.41, 5.4], [3.15, 1.08, 5.42], [1.25, 4.39, 5.36], [-0.64, 7.67, 5.41], [5.05, 4.36, 5.4], [-2.56, 2.16, 6.99], [-4.48, 5.47, 6.98], [1.28, 2.15, 6.93], [-0.68, 5.48, 6.93], [5.04, 2.12, 6.98], [3.16, 5.45, 6.95], [1.28, 8.74, 6.96], [5.1, 6.57, 8.43], [-6.28, 6.52, 8.7], [-0.65, 3.22, 8.35], [-2.62, 6.6, 8.64], [3.15, 3.16, 8.63], [1.25, 6.53, 8.56], [6.95, 3.28, 8.38], [-0.61, 0.89, 9.93], [-2.47, 4.43, 10.05], [3.06, 1.16, 11.72], [1.31, 4.29, 9.83], [-0.68, 7.72, 9.98], [5.04, 4.38, 9.99], [3.21, 7.57, 10.09], [-2.56, 2.14, 11.6], [-4.25, 5.22, 11.65], [0.57, 1.69, 11.86], [-0.58, 6.54, 12.02], [5.15, 2.56, 11.64], [3.39, 5.61, 11.67], [0.95, 8.72, 11.78], [0.37, 4.28, 11.91]]}, "notes_on_the_results": {"doubts": ["For the Si interstitial, at the interface: its route along [-101] passes a form with an atom on another element's site, and such routes weren't sought systematically.", "For the Si interstitial, at the interface: its route along [1-21] passes a form with an atom on another element's site, and such routes weren't sought systematically.", "For the Si interstitial, in the perfect crystal: its lowest form has an atom on another element's site, and might come apart."]}, "run_times": ["search for forms and paths on the learned potential PET-MAD (190 atoms): 5,441 s on 16 vCPUs (Intel Xeon).", "r²SCAN relaxations of forms, paths and saddles in the DFT code, 39 runs (97 to 190 atoms): 44 to 6,068 s each on 8 vCPUs (AMD EPYC, AMD EPYC 9755, Intel Xeon).", "search for forms and paths on the learned potential PET-MAD, 14 runs (97 to 190 atoms): 2 to 4,244 s each on 8 vCPUs (AMD EPYC, Intel Xeon).", "r²SCAN single point, with a search for lower electronic states, in the DFT code, 13 runs (190 atoms): 61 to 69 s each on one H100.", "PBEsol stresses of the perfect crystal, for its lattice, in the DFT code (3 atoms): 6 s on 16 vCPUs (AMD EPYC).", "PBEsol single point, with a search for lower electronic states, in the DFT code, 2 runs (190 atoms): 28 to 29 s each on one H100.", "RPBE stresses of the perfect crystal, for its lattice, in the DFT code (3 atoms): 6 s on 16 vCPUs (AMD EPYC).", "RPBE single point, with a search for lower electronic states, in the DFT code, 2 runs (190 atoms): 30 to 35 s each on one H100.", "r²SCAN single point, with a search for lower electronic states, in the DFT code (189 atoms): 58 s on one H200.", "PBEsol single point, with a search for lower electronic states, in the DFT code (189 atoms): 30 s on one H200.", "RPBE single point, with a search for lower electronic states, in the DFT code (189 atoms): 34 s on one H200.", "r²SCAN single point, with a search for lower electronic states, in the DFT code, 6 runs (96 to 97 atoms): 501 to 602 s each on 8 vCPUs (AMD EPYC, Intel Xeon).", "PBEsol single point, with a search for lower electronic states, in the DFT code, 4 runs (96 to 97 atoms): 203 to 324 s each on 8 vCPUs (AMD EPYC, Intel Xeon).", "RPBE single point, with a search for lower electronic states, in the DFT code, 4 runs (96 to 97 atoms): 219 to 314 s each on 8 vCPUs (AMD EPYC, Intel Xeon)."]}